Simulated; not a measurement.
{"formula": "CmCuZnP2", "space_group": "P3m1", "property": "band gap", "method": {"name": "HSE06, without phonons or spin–orbit coupling", "program": "dft"}, "notes": ["The run keeps the crystal's symmetry, so it could miss a gap that needs orbitals or charges to order.", "HSE06 exaggerates a metal's splitting of the spins, and can make a half-metal of one that really has no such gap, or no moments.", "The remaining notes are on the crystal's structure and ground state.", "Nearly all the compounds of Cm from which the hull is built are copies of like elements' compounds, so a missing competing phase is likelier than usual.", "r²SCAN can choose the wrong magnetic order in a metal."], "caution": "Some of these results are doubtful; see the notes after them.", "values": {"band_gap_eV": 0.0, "gap_of_one_spin_eV": 1.17}, "structure": {"cell": {"a": 3.982, "c": 6.606}, "sites": [["Cm", "1a", 0, 0, 0], ["Cu", "1b", "1/3", "2/3", 0.3475], ["Zn", "1c", "2/3", "1/3", 0.6094], ["P", "1b", "1/3", "2/3", 0.7253], ["P", "1c", "2/3", "1/3", 0.2467]], "relaxed_in": "r²SCAN", "starting_structure": "a guess, made by putting other elements into another crystal's structure, with its cell estimated from like compounds, by learned potentials and a fit to DFT's volumes"}, "ground_state": {"method": "r²SCAN", "program": "dft", "energy_above_hull_meV_per_atom": 0, "band_gap_eV": 0.0, "band_gap_with_spin_orbit_eV": 0.0, "magnetic_order": "ferromagnetic", "kind_of_order_is_decided_in_this_method": false}, "notes_on_the_results": {"notes": ["The valence and conduction bands overlap, by at least 0.14 eV.", "It is a half-metal in HSE06: the minority spin has a gap of 1.17 eV, with the Fermi level about 0.7 eV above the gap's lower edge.", "In r²SCAN it is a half-metal too.", "The remaining notes are on the crystal's structure and ground state.", "The magnetic order is undecided, since the lowest states are too close to rank with confidence.", "The gap depends on the order: in r²SCAN and on the same k-points, another state, with opposed spins and no net moment, has a gap of 0.25 eV."], "on_the_method": {"known_error": "In our tests HSE06 and r²SCAN disagreed on which magnets are half-metals, as on Co₂MnSi and Co₂FeSi, and we have no test of one spin's gap against measurement."}}, "run_times": {"this_property": ["HSE06 single point with band energies, 2 runs (5 atoms, 196 k-points, bands at 2 k-points, spin-polarised): 95 s to 2.5 min each on 16 vCPUs (Intel Xeon).", "PBEsol+U single point, 3 runs (5 atoms, 36 k-points, spin-polarised): 7 to 8 s each on 4 vCPUs (Intel Xeon), summing to 22 s.", "PBEsol+U search for the lowest filling of the orbitals (5 atoms, 36 k-points, spin-polarised, light settings): 6 s on 4 vCPUs (Intel Xeon).", "Together these used 68 vCPU-minutes."]}}